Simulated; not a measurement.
{"formula": "IrGe2", "space_group": "I4/mcm", "property": "Bader charges", "method": {"name": "r²SCAN, with Bader's analysis of the density", "program": "our DFT code", "known_error": "In our tests on over 100 crystals, our DFT code's and VASP's mean charges of an element differed by 0.01 e in the median, and by about 0.3 e at most, in perchlorates, where our DFT code's match a calculation with all the electrons."}, "notes": ["A Bader charge is not an oxidation state: in a salt it's usually smaller, and in an alloy it also counts how the atoms share the space.", "Our own script averages the atoms' charges, and gives any maximum of the density on a bond between two like atoms of a non-metal or metalloid to those atoms.", "Electrons between the atoms, as in an electride, count as an atom's unless the density has a maximum there.", "The values leave out spin–orbit coupling."], "values": {"mean_charges_e": {"Ir": -0.82, "Ge": 0.41}, "mean_basin_volumes_Å3": {"Ir": 18.5, "Ge": 14.6}}, "structure": {"cell": {"a": 5.865, "c": 5.543}, "sites": [["Ir", "4a", 0, 0, 0.25], ["Ge", "8h", 0.1509, 0.6509, 0]], "relaxed_in": "r²SCAN", "starting_structure": "a guess, made by putting other elements into a known structure and scaling its cell"}, "ground_state": {"method": "r²SCAN", "program": "our DFT code", "energy_above_hull_meV_per_atom": 152, "magnetic_order": "none"}, "notes_on_the_results": {"notes": ["The remaining notes are on the crystal's structure and ground state.", "Another structure of this formula, one built by analogy in space group Cmce, lies 110 meV per atom below the crystal."]}, "run_times": {"this_property": ["Our DFT code, r²SCAN single point with Bader charges (6 atoms, 864 k-points): 10 s on 4 vCPUs (AMD EPYC)."]}}